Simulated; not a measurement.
{"formula": "Zr3RhGa5", "space_group": "P-62m", "property": "Bader charges", "method": {"name": "r²SCAN, with Bader's analysis of the density", "program": "our DFT code", "known_error": "In our tests on over 100 crystals, our DFT code's and VASP's mean charges of an element differed by 0.01 e in the median, and by about 0.3 e at most, in perchlorates, where our DFT code's match a calculation with all the electrons."}, "notes": ["Sites are numbered by element in the order of the structure's list, and are given only where an element's atoms differ by 0.05 e or more.", "A Bader charge is not an oxidation state: in a salt it's usually smaller, and in an alloy it also counts how the atoms share the space.", "Our own script averages the atoms' charges, and gives any maximum of the density on a bond between two like atoms of a non-metal or metalloid to those atoms.", "Electrons between the atoms, as in an electride, count as an atom's unless the density has a maximum there."], "structure": {"cell": {"a": 6.644, "c": 4.046}, "sites": [["Zr", "3f", 0.4119, 0, 0], ["Rh", "1a", 0, 0, 0], ["Ga", "2d", "1/3", "2/3", 0.5], ["Ga", "3g", 0.7546, 0, 0.5]], "relaxed_in": "r²SCAN", "starting_structure": "a guess, made by putting other elements into another crystal's structure, and relaxing or resizing it with learned potentials"}, "values": {"mean_charges_e": {"Zr": 1.44, "Rh": -1.34, "Ga": -0.6}, "charges_of_unlike_sites_e": {"Ga1": -1.19, "Ga2": -0.2}, "mean_basin_volumes_Å3": {"Zr": 15.2, "Rh": 20.0, "Ga": 17.8}}, "ground_state": {"method": "r²SCAN", "program": "our DFT code", "energy_above_hull_meV_per_atom": 0, "magnetic_order": "none"}, "run_times": {"this_property": ["Our DFT code, r²SCAN single point with Bader charges (9 atoms, 768 k-points): 38 s on 4 vCPUs (AMD EPYC)."]}}